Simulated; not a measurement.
{"material": "I4/mmm MoSi₂(001) on Pbam Bi₂Al₄O₉(100)", "family": "metals on semiconductors and insulators", "design": {"substrate": "Bi2Al4O9", "film": "MoSi2", "fit": 1}, "method": "One abrupt interface between two stoichiometric slabs in vacuum, at 0 K, with the film strained to the substrate. Indices are on the axes of each space group's standard setting. Each crystal was relaxed beforehand in r²SCAN+rVV10 in VASP. The learned potential PET-MAD ranked its faces and endings, and with D3 chose the arrangement, and but for magnetic metals and some other magnets set the film's thinning and inner displacements and each slab's far face, which DFT holds as they are. r²SCAN+rVV10 in our DFT code (PAW, 480 eV, dipole correction) relaxed up to 6 Å on each side of the interface, and the same atoms of each slab alone, for up to three pairs of endings. The values are those of the pair with the highest work of separation less the cost of its two cuts, which is the potential's less what the bare slabs gain in DFT. Band edges are those of the unstrained bulk crystals in HSE06, plus any spin–orbit shift from r²SCAN in VASP, lined up by the atoms' potentials in each slab's middle, and followed to the interface along any field there.", "check_against_measurements": {"summary": "The barriers were compared with published measurements on 249 pairs, whatever face was measured and with a pair's two barriers related by its measured gap, and were 0.45 eV off for electrons and 0.53 for holes (root mean square), with the largest misses on wide gaps. Their differences between two substrates under one metal beat predicting none, though for electrons only narrowly without the gaps of over 5 eV, but those between two metals on one substrate didn't: they were 0.44 eV off against 0.38, though 70% of those measured at 0.2 eV or more had the right sign. The works were compared with those of 62 pairs, mostly from liquid drops on ceramics or glass and then raised by 28% (the median by which the solid metals' calculated surface energies exceed their liquids' measured surface tensions), and were 0.76 J/m² too high on average, most of all on nitrides, SiC and diamond, and their differences were worse than predicting none (1.04 against 0.54 J/m²). The dipole is unchecked. Where two metals' barriers were calculated to differ by 0.65 eV or more, the measured difference was typically a third of that, so a ranking of metals is the calculation's, and may not hold in real contacts. The 25 electron barriers that were calculated at 0.6 eV or less, with 1.5 eV or more for holes, were 0.5 eV too low on average. About a fifth of the library was added after this comparison: most of its magnets, ordered alloys and semimetals, every crystal of over 24 atoms, and those with Pr, Nd or a noble gas. Eleven electron barriers with those metals, seven of them Cr's, were then 0.77 eV off, or 0.43 without Cr on BN, which was 2.2 eV too low. Three more were stopped unfinished.", "properties": {"electron barrier": {"bar": "missed, with an error in a change of substrate of 0.63 eV, against a bar of 0.40 and 1.31 for predicting no change", "least_change_taken_as_resolved": "0.65 eV"}, "hole barrier": {"bar": "missed, with an error in a change of substrate of 0.80 eV, against a bar of 0.40 and 1.71 for predicting no change", "least_change_taken_as_resolved": "0.8 eV"}}, "failed": {"a barrier's change between two metals on one substrate": "an error of 0.44 eV, against a bar of 0.40 and 0.38 for predicting no change", "work of separation": "an error in a change of 1.04 J/m², against a bar of 0.45 and 0.54 for predicting no change"}}, "known_limit": "Against measurements of liquid metals on crystals with a gap, this method's works of separation did worse than predicting no change. They are those of ideal, clean faces, and can be many times the measured ones, above all on diamond, SiC and nitrides.", "warnings": ["Only those faces of Bi₂Al₄O₉ that have small cells were tried, so it may have one of lower energy.", "Nothing tests how far the two crystals would react in time, or whether this interface could be grown. Other faces, endings or oxygen contents can give very different values."], "substrate": {"formula": "Bi2Al4O9", "space_group": "Pbam", "lattice_lengths_A": [7.695, 8.102, 5.677], "face": "(100)", "cells_in_the_ending": 1, "outer_planes_before_relaxing": "Bi, AlO₄ at 1.5 Å, Al₂O at 2.6 Å", "on_the_relaxed_bare_face": "each element's outermost atom lies at a depth of 0.0 Å for Bi, 1.2 Å for O and 2.1 Å for Al", "hse06_gap_eV": 3.86, "r2scan_rvv10_gap_without_spin_orbit_coupling_eV": 3.17, "spin_orbit_coupling_included": true, "bare_ionisation_energy_eV": 5.77, "bare_electron_affinity_eV": 1.91}, "film": {"formula": "MoSi2", "space_group": "I4/mmm", "lattice_lengths_A": [3.198, 3.198, 7.817], "face": "(001)", "cells_in_the_ending": 1, "outer_planes_before_relaxing": "Si, Mo at 1.3 Å, Si at 2.6 Å", "on_the_relaxed_bare_face": "each element's outermost atom lies at a depth of 0.0 Å for Si and 1.2 Å for Mo", "note": "The lattice lengths are the unstrained crystal's, and the bare levels the strained film's.", "bare_work_function_eV": 4.62}, "fit": "9 cells of MoSi₂(001) on 2 of Bi₂Al₄O₉(100), with [1-30] along [01-1], in 92.0 Å² and 231 atoms; the film is strained by +3.1% and −3.1% in the plane and +0.5% along its normal", "values": {"electron_barrier_eV": 2.7, "hole_barrier_eV": 1.16, "work_of_separation_J_per_m2": 0.24, "shortest_distance_across_A": 3.03, "interface_dipole_eV": 0.0}, "standard_errors": {}, "definitions": {"electron_barrier_eV": "The substrate's conduction edge less the Fermi level.", "hole_barrier_eV": "The Fermi level less the substrate's valence edge.", "work_of_separation_J_per_m2": "The energy to part the interface into two relaxed slabs, with the film still strained.", "shortest_distance_across_A": "The shortest distance between an atom of the substrate and one of the film.", "interface_dipole_eV": "How far joining raises the film's levels against the substrate's, from where a common vacuum level puts them."}, "search": ["the learned potential PET-MAD, with D3's dispersion, relaxed 32 placings, and has a work of separation of 0.21 J/m² for this one", "Bi₂Al₄O₉ ends, before relaxing and in one cell of its face, in Bi, AlO₄ at 1.5 Å, Al₂O at 2.6 Å", "MoSi₂ ends, before relaxing and in one cell of its face, in Si, Mo at 1.3 Å, Si at 2.6 Å"], "other_endings": [], "bonding": "shortest distance across 3.03 Å (Si–Bi, the film's atom first); contacts within 1.17 times their covalent radii and 0.7 Å of both atoms' shortest: Si–Bi 1.1 per nm² at 3.03 Å", "structure": {"cell_A": [[5.677, 8.102, 0.0], [-5.677, 8.102, 0.0], [0.0, 0.0, 46.08]], "symbols": "Bi Al O O O O Al Al O O O O O Al Bi Bi Al O O O O Al Al O O O O O Al Bi Bi Al O O O O Al Al O O O O O Al Bi Bi Al O O O O Al Al O O O O O Al Bi Bi Al O O O O Al Al O O O O O Al Bi Bi Al O O O O Al Al O O O O O Al Bi Bi Al O O O O Al Al O O O O O Al Bi Bi Al O O O O Al Al O O O O O Al Bi Bi Al O O O O Al Al O O O O O Al Bi Bi Al O O O O Al Al O O O O O Al Bi Si Mo Si Si Mo Si Si Mo Si Si Mo Si Si Mo Si Si Mo Si Si Mo Si Si Mo Si Si Mo Si Si Mo Si Si Mo Si Si Mo Si Si Mo Si Si Mo Si Si Mo Si Si Mo Si Si Mo Si Si Mo Si Si Mo Si Si Mo Si Si Mo Si Si Mo Si Si Mo Si Si Mo Si Si Mo Si Si Mo Si Si Mo Si", "substrate_atoms": 150, "positions_from_the_learned_potential_A": [[0.0, 1.06, 6.56], [-2.84, 10.36, 8.65], [0.0, 7.5, 7.77], [2.84, 7.45, 7.97], [-4.31, 9.89, 7.88], [-1.37, 9.88, 7.89], [-1.44, 7.83, 8.93], [-4.24, 7.83, 8.94], [-2.84, 11.94, 9.27], [4.23, 6.4, 10.08], [1.45, 6.4, 10.08], [-2.84, 9.05, 9.97], [-0.0, 0.48, 10.01], [2.84, 5.3, 10.2], [-0.0, 2.69, 10.33], [-0.0, 6.75, 11.6], [-2.84, 9.42, 11.75], [0.0, 4.59, 11.79], [2.84, 4.76, 11.87], [-1.41, 10.46, 11.92], [1.41, 2.36, 11.92], [1.48, 4.05, 12.89], [-1.48, 12.15, 12.89], [-2.84, 8.1, 12.89], [1.42, 5.72, 13.86], [-1.42, 13.82, 13.86], [-2.84, 11.45, 13.95], [0.0, 3.5, 13.99], [2.84, 6.79, 14.03], [-0.0, 1.34, 14.17], [-0.0, 5.39, 15.45], [-2.84, 10.84, 15.59], [0.0, 7.55, 15.64], [2.84, 7.4, 15.68], [-4.26, 9.77, 15.76], [-1.42, 9.77, 15.76], [-1.48, 8.1, 16.74], [-4.2, 8.1, 16.74], [2.84, 4.05, 16.74], [4.26, 6.43, 17.71], [1.42, 6.43, 17.71], [-2.84, 8.81, 17.79], [0.0, 0.55, 17.84], [2.84, 5.36, 17.88], [-0.0, 2.71, 18.02], [-0.0, 6.76, 19.3], [-2.84, 9.41, 19.44], [-0.0, 4.61, 19.48], [2.84, 4.76, 19.53], [-1.42, 10.48, 19.61], [1.42, 2.38, 19.61], [1.48, 4.05, 20.58], [-1.48, 12.15, 20.58], [-2.84, 8.1, 20.58], [1.42, 5.77, 21.56], [-1.4, 13.84, 21.5], [-2.84, 11.43, 21.6], [0.01, 3.52, 21.68], [2.87, 6.78, 21.74], [0.0, 1.35, 21.86], [0.02, 5.41, 23.17], [-2.9, 10.89, 23.28], [-0.02, 7.66, 23.5], [2.99, 7.11, 23.52], [-4.25, 9.75, 23.39], [-1.47, 9.84, 23.47], [-1.48, 8.38, 24.6], [-4.29, 8.31, 24.56], [2.58, 4.27, 24.15], [-1.45, 13.97, 25.84], [1.34, 6.46, 25.47], [-2.9, 8.76, 25.53], [-0.09, 0.56, 25.66], [2.82, 5.81, 24.84], [-0.05, 6.96, 26.94], [0.0, 9.17, 6.56], [2.84, 10.36, 8.65], [0.0, 15.6, 7.77], [-2.84, 7.45, 7.97], [1.37, 9.89, 7.88], [4.3, 9.88, 7.89], [4.24, 7.83, 8.93], [1.44, 7.83, 8.94], [2.84, 11.94, 9.27], [-1.45, 6.4, 10.08], [-4.23, 6.4, 10.08], [2.83, 9.05, 9.97], [-0.0, 8.58, 10.01], [-2.84, 5.3, 10.2], [-0.0, 10.79, 10.33], [-0.0, 14.85, 11.6], [2.84, 9.42, 11.75], [0.0, 12.69, 11.79], [-2.84, 4.76, 11.87], [-1.41, 2.36, 11.92], [1.41, 10.46, 11.92], [1.48, 12.15, 12.89], [-1.48, 4.05, 12.89], [2.84, 8.1, 12.89], [1.42, 13.82, 13.86], [-1.42, 5.72, 13.86], [2.84, 11.45, 13.95], [0.0, 11.6, 13.99], [-2.84, 6.79, 14.03], [-0.0, 9.44, 14.17], [-0.0, 13.49, 15.45], [2.84, 10.84, 15.59], [0.0, 15.65, 15.64], [-2.84, 7.4, 15.68], [1.42, 9.77, 15.76], [4.26, 9.77, 15.76], [4.2, 8.1, 16.74], [1.48, 8.1, 16.74], [-2.84, 4.05, 16.74], [-1.42, 6.43, 17.71], [-4.26, 6.43, 17.71], [2.84, 8.81, 17.79], [-0.0, 8.66, 17.84], [-2.84, 5.36, 17.88], [-0.0, 10.82, 18.02], [-0.0, 14.87, 19.3], [2.84, 9.41, 19.44], [-0.0, 12.71, 19.48], [-2.84, 4.76, 19.53], [-1.42, 2.38, 19.61], [1.42, 10.48, 19.61], [1.48, 12.15, 20.58], [-1.48, 4.05, 20.58], [2.84, 8.1, 20.58], [1.41, 13.85, 21.55], [-1.4, 5.75, 21.53], [2.83, 11.44, 21.6], [0.01, 11.61, 21.69], [-2.83, 6.78, 21.72], [-0.03, 9.44, 21.95], [-0.01, 13.52, 23.13], [2.79, 10.92, 23.26], [-0.05, 15.73, 23.41], [-2.82, 7.17, 23.48], [1.45, 9.77, 23.45], [4.21, 9.86, 23.36], [4.19, 8.45, 24.45], [1.37, 8.35, 24.66], [-2.94, 4.27, 24.18], [-1.41, 6.33, 25.56], [-4.38, 6.43, 25.42], [2.85, 8.72, 25.53], [-0.06, 8.71, 25.8], [-2.87, 5.85, 24.78], [-0.1, 15.06, 26.88], [2.84, 11.15, 39.52], [0.63, 11.6, 38.27], [2.84, 11.15, 37.02], [-0.63, 2.6, 35.72], [2.84, 11.15, 34.44], [0.63, 11.6, 33.16], [2.84, 11.15, 31.86], [0.63, 11.6, 30.6], [2.85, 11.13, 29.36], [-0.31, 4.85, 39.52], [-2.52, 5.3, 38.27], [-0.32, 4.85, 37.02], [1.89, 4.4, 35.72], [-0.32, 4.85, 34.44], [-2.52, 5.3, 33.16], [-0.31, 4.85, 31.86], [-2.51, 5.3, 30.58], [-0.32, 4.81, 29.36], [2.21, 6.65, 39.52], [-0.0, 7.1, 38.27], [2.21, 6.65, 37.02], [-1.26, 14.3, 35.72], [2.21, 6.65, 34.44], [-0.0, 7.1, 33.16], [2.2, 6.64, 31.86], [0.0, 7.11, 30.64], [2.24, 6.65, 29.35], [4.73, 8.45, 39.52], [2.52, 8.9, 38.27], [4.73, 8.45, 37.02], [-4.42, 8.0, 35.72], [4.73, 8.45, 34.44], [2.52, 8.9, 33.16], [4.73, 8.44, 31.87], [2.52, 8.9, 30.6], [4.71, 8.46, 29.36], [-4.1, 10.25, 39.52], [-0.63, 2.6, 38.27], [-4.1, 10.25, 37.02], [-1.89, 9.8, 35.72], [-4.1, 10.25, 34.44], [-0.63, 2.59, 33.16], [-4.1, 10.25, 31.86], [-0.63, 2.58, 30.61], [-4.1, 10.23, 29.36], [-1.58, 12.05, 39.52], [1.89, 4.4, 38.27], [-1.58, 12.05, 37.02], [0.63, 11.6, 35.72], [-1.58, 12.05, 34.44], [1.89, 4.4, 33.16], [-1.57, 12.05, 31.86], [1.9, 4.39, 30.58], [-1.57, 12.05, 29.36], [0.95, 13.85, 39.52], [-1.26, 14.3, 38.27], [0.95, 13.85, 37.02], [-2.52, 5.3, 35.72], [0.95, 13.85, 34.44], [-1.26, 14.3, 33.17], [0.95, 13.85, 31.87], [-1.26, 14.29, 30.63], [0.96, 13.84, 29.38], [-2.21, 7.55, 39.52], [-4.42, 8.0, 38.27], [-2.21, 7.55, 37.02], [-0.0, 7.1, 35.72], [-2.21, 7.55, 34.44], [-4.42, 8.0, 33.16], [-2.21, 7.55, 31.85], [-4.42, 8.0, 30.61], [-2.23, 7.57, 29.34], [0.32, 9.35, 39.52], [-1.89, 9.8, 38.27], [0.32, 9.35, 37.02], [2.52, 8.9, 35.72], [0.31, 9.35, 34.44], [-1.9, 9.8, 33.16], [0.31, 9.35, 31.87], [-1.89, 9.81, 30.59], [0.31, 9.36, 29.37]], "relaxed_positions_A": [[0.0, 1.06, 6.56], [-2.84, 10.36, 8.65], [0.0, 7.5, 7.77], [2.84, 7.45, 7.97], [-4.31, 9.89, 7.88], [-1.37, 9.88, 7.89], [-1.44, 7.83, 8.93], [-4.24, 7.83, 8.94], [-2.84, 11.94, 9.27], [4.23, 6.4, 10.08], [1.45, 6.4, 10.08], [-2.84, 9.05, 9.97], [-0.0, 0.48, 10.01], [2.84, 5.3, 10.2], [-0.0, 2.69, 10.33], [-0.0, 6.75, 11.6], [-2.84, 9.42, 11.75], [0.0, 4.59, 11.79], [2.84, 4.76, 11.87], [-1.41, 10.46, 11.92], [1.41, 2.36, 11.92], [1.48, 4.05, 12.89], [-1.48, 12.15, 12.89], [-2.84, 8.1, 12.89], [1.42, 5.72, 13.86], [-1.42, 13.82, 13.86], [-2.84, 11.45, 13.95], [0.0, 3.5, 13.99], [2.84, 6.79, 14.03], [0.0, 1.34, 14.17], [0.0, 5.39, 15.45], [-2.84, 10.84, 15.59], [0.0, 7.55, 15.64], [2.84, 7.4, 15.68], [-4.26, 9.77, 15.76], [-1.42, 9.77, 15.76], [-1.48, 8.1, 16.74], [-4.2, 8.1, 16.74], [2.84, 4.05, 16.74], [4.26, 6.43, 17.71], [1.42, 6.43, 17.71], [-2.84, 8.81, 17.79], [0.0, 0.55, 17.84], [2.84, 5.36, 17.88], [0.0, 2.71, 18.02], [0.0, 6.76, 19.3], [-2.84, 9.41, 19.44], [0.0, 4.61, 19.48], [2.84, 4.76, 19.53], [-1.42, 10.48, 19.61], [1.42, 2.38, 19.61], [1.48, 4.05, 20.58], [-1.48, 12.15, 20.58], [-2.84, 8.1, 20.58], [1.41, 5.76, 21.56], [-1.4, 13.84, 21.51], [-2.84, 11.44, 21.6], [0.01, 3.51, 21.69], [2.86, 6.78, 21.73], [0.0, 1.35, 21.85], [0.02, 5.41, 23.16], [-2.89, 10.89, 23.27], [-0.02, 7.64, 23.47], [2.96, 7.11, 23.52], [-4.24, 9.75, 23.39], [-1.47, 9.82, 23.45], [-1.47, 8.36, 24.57], [-4.28, 8.31, 24.55], [2.62, 4.26, 24.16], [-1.43, 14.0, 25.82], [1.34, 6.44, 25.45], [-2.89, 8.78, 25.52], [-0.09, 0.58, 25.65], [2.84, 5.81, 24.84], [-0.06, 6.94, 26.9], [0.0, 9.17, 6.56], [2.84, 10.36, 8.65], [0.0, 15.6, 7.77], [-2.84, 7.45, 7.97], [1.37, 9.89, 7.88], [4.3, 9.88, 7.89], [4.24, 7.83, 8.93], [1.44, 7.83, 8.94], [2.84, 11.94, 9.27], [-1.45, 6.4, 10.08], [-4.23, 6.4, 10.08], [2.83, 9.05, 9.97], [-0.0, 8.58, 10.01], [-2.84, 5.3, 10.2], [-0.0, 10.79, 10.33], [-0.0, 14.85, 11.6], [2.84, 9.42, 11.75], [0.0, 12.69, 11.79], [-2.84, 4.76, 11.87], [-1.41, 2.36, 11.92], [1.41, 10.46, 11.92], [1.48, 12.15, 12.89], [-1.48, 4.05, 12.89], [2.84, 8.1, 12.89], [1.42, 13.82, 13.86], [-1.42, 5.72, 13.86], [2.84, 11.45, 13.95], [0.0, 11.6, 13.99], [-2.84, 6.79, 14.03], [0.0, 9.44, 14.17], [0.0, 13.49, 15.45], [2.84, 10.84, 15.59], [0.0, 15.65, 15.64], [-2.84, 7.4, 15.68], [1.42, 9.77, 15.76], [4.26, 9.77, 15.76], [4.2, 8.1, 16.74], [1.48, 8.1, 16.74], [-2.84, 4.05, 16.74], [-1.42, 6.43, 17.71], [-4.26, 6.43, 17.71], [2.84, 8.81, 17.79], [0.0, 8.66, 17.84], [-2.84, 5.36, 17.88], [0.0, 10.82, 18.02], [0.0, 14.87, 19.3], [2.84, 9.41, 19.44], [0.0, 12.71, 19.48], [-2.84, 4.76, 19.53], [-1.42, 2.38, 19.61], [1.42, 10.48, 19.61], [1.48, 12.15, 20.58], [-1.48, 4.05, 20.58], [2.84, 8.1, 20.58], [1.4, 13.85, 21.56], [-1.4, 5.74, 21.55], [2.83, 11.45, 21.6], [0.0, 11.61, 21.7], [-2.83, 6.78, 21.71], [-0.02, 9.44, 21.92], [-0.02, 13.51, 23.13], [2.79, 10.91, 23.26], [-0.05, 15.73, 23.42], [-2.84, 7.17, 23.47], [1.45, 9.76, 23.44], [4.21, 9.87, 23.36], [4.2, 8.45, 24.45], [1.39, 8.33, 24.62], [-2.97, 4.25, 24.2], [-1.42, 6.34, 25.51], [-4.36, 6.46, 25.44], [2.85, 8.7, 25.52], [-0.05, 8.69, 25.77], [-2.9, 5.84, 24.77], [-0.1, 15.1, 26.88], [2.85, 11.14, 39.61], [0.64, 11.59, 38.36], [2.84, 11.14, 37.11], [-0.63, 2.59, 35.81], [2.84, 11.14, 34.53], [0.64, 11.59, 33.23], [2.84, 11.15, 31.9], [0.64, 11.61, 30.64], [2.85, 11.14, 29.37], [-0.31, 4.84, 39.61], [-2.52, 5.29, 38.36], [-0.31, 4.84, 37.11], [1.9, 4.39, 35.81], [-0.31, 4.84, 34.53], [-2.51, 5.29, 33.23], [-0.31, 4.84, 31.92], [-2.51, 5.3, 30.64], [-0.31, 4.83, 29.42], [2.22, 6.64, 39.61], [0.01, 7.09, 38.36], [2.21, 6.64, 37.11], [-1.26, 14.29, 35.81], [2.21, 6.64, 34.53], [0.0, 7.09, 33.23], [2.21, 6.64, 31.92], [0.0, 7.11, 30.7], [2.25, 6.64, 29.41], [4.74, 8.44, 39.61], [2.53, 8.89, 38.36], [4.74, 8.44, 37.11], [-4.41, 7.99, 35.81], [4.74, 8.44, 34.53], [2.53, 8.89, 33.23], [4.73, 8.44, 31.93], [2.52, 8.89, 30.65], [4.71, 8.42, 29.42], [-4.09, 10.24, 39.61], [-0.63, 2.59, 38.36], [-4.09, 10.24, 37.11], [-1.89, 9.79, 35.81], [-4.09, 10.24, 34.53], [-0.63, 2.59, 33.23], [-4.1, 10.25, 31.92], [-0.63, 2.57, 30.65], [-4.1, 10.22, 29.42], [-1.57, 12.04, 39.61], [1.9, 4.39, 38.36], [-1.57, 12.04, 37.11], [0.64, 11.59, 35.81], [-1.57, 12.04, 34.53], [1.9, 4.39, 33.23], [-1.57, 12.04, 31.92], [1.89, 4.39, 30.63], [-1.56, 12.07, 29.42], [0.95, 13.84, 39.61], [-1.26, 14.29, 38.36], [0.95, 13.84, 37.11], [-2.52, 5.29, 35.81], [0.95, 13.84, 34.53], [-1.26, 14.29, 33.24], [0.96, 13.85, 31.93], [-1.25, 14.28, 30.68], [0.96, 13.86, 29.43], [-2.2, 7.54, 39.61], [-4.41, 7.99, 38.36], [-2.2, 7.54, 37.11], [0.0, 7.09, 35.81], [-2.2, 7.54, 34.53], [-4.41, 7.99, 33.23], [-2.2, 7.54, 31.92], [-4.41, 8.0, 30.66], [-2.22, 7.56, 29.4], [0.32, 9.34, 39.61], [-1.89, 9.79, 38.36], [0.32, 9.34, 37.11], [2.53, 8.89, 35.81], [0.32, 9.34, 34.53], [-1.89, 9.79, 33.23], [0.32, 9.35, 31.93], [-1.89, 9.81, 30.65], [0.31, 9.35, 29.44]], "largest_force_eV_per_A": 0.047}, "run_times": ["structure search with the learned potential PET-MAD and D3 (231 atoms): 625 s on 16 vCPUs (AMD EPYC).", "r²SCAN+rVV10 potentials and edges of a bulk crystal in our DFT code (30 atoms): 7 s on 16 vCPUs (AMD EPYC).", "HSE06 band edges of a bulk crystal in our DFT code (30 atoms): 16 s on 60 vCPUs (AMD EPYC).", "r²SCAN+rVV10 relaxation of a slab in our DFT code, 3 runs (81 to 231 atoms): 62 to 951 s each on 16 vCPUs (AMD EPYC, Intel Xeon).", "r²SCAN+rVV10 single point of a slab in our DFT code (231 atoms): 230 s on 60 vCPUs (AMD EPYC).", "r²SCAN+rVV10 single point of a slab in our DFT code, 2 runs (81 to 150 atoms): 118 to 271 s each on 16 vCPUs (Intel Xeon)."]}